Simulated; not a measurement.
{"subject": "Diffusion of Si along the Σ7 (321)[-111] symmetric tilt boundary of Al (fcc)", "series": ["Solutes and the host's own atoms diffusing along the Σ7 (321)[-111] symmetric tilt boundary of Al (fcc), in which the moving element changes", "Diffusion of Si along grain boundaries of Al (fcc), in which the boundary changes", "Diffusion of Si along the Σ7 (321)[-111] symmetric tilt boundary of metals, in which the host changes"], "method": "Plane-wave PAW r²SCAN, at a cutoff of 300 eV, with no spin–orbit coupling, zero-point energy, tunnelling or entropy. The periodic cell has 208 sites and one defect, 10.2 Å from its images. Its size is fixed, as are the atoms at its second boundary, 14.3 Å away. The perfect crystal's cell has 108 sites, and meshes that are about as dense. A learned potential proposed the defect's forms and the hops between them, some of several atoms at once, within about 4.5 Å of the boundary. An optimiser of ours then relaxed on r²SCAN's forces the forms that might be lowest, and the forms and saddles of the lowest routes, aiming at 0.03 eV/Å, on 4 k-points and with a Gaussian smearing of 0.25 eV. Those runs had no spin. It passed by those of the host's hops that the potential, corrected by the case's DFT results, put about 0.3 eV or more under their route's top. Hops in which atoms pass from site to site in a ring round the cell were left out. Each relaxed hop was traced from end to end, in steps that move no atom by more than about 1 Å, so a short one may have no points but its ends and its top. No frequencies were calculated. Each energy is a single point on 17 k-points, with a search for lower electronic states, extrapolated from a smearing of 0.15 eV. There the program solves a few k-points and interpolates to the rest, and the search's trials take a coarser mesh. The other methods are such single points on r²SCAN's deciding structures, on 17 k-points, scaled to their own volume of Al: PBEsol (300 eV, lengths × 1.0048) and RPBE (300 eV, lengths × 1.0177). Lengths, charges and moments are r²SCAN's. A route is a chain of hops that carries Si on without end, at least partly along the named direction, and its migration barrier is its highest point over that defect's lowest form. A guest and its vacancy or extra atom travel together, within about half the cell's width, so routes on which they part are left out. Each activation energy counts from the lowest state in its own cell, so where the boundary binds the mover it can have a higher one than the crystal and still carry more. An activation energy adds the cost of forming that defect from the lowest state of Si in the same cell, with the host's atoms taken from or given to the perfect crystal.", "known_errors": "In random cases without a gap, a second search, twice as hard and on another potential, changed the easiest direction's value by 0.03 eV on average (2% of the mean value), and by over 0.1 eV in 4 of 32, and the other direction's by 0.02 eV on average (1% of the mean value), and by over 0.1 eV in 3 of 32. In tests, mostly of metals' grain boundaries, a new search in a cell of about twice the area changed the easiest direction's value by 0.15 eV on average (8% of the mean value), and by over 0.1 eV in 7 of 12, and the other direction's by 0.13 eV on average (6% of the mean value), and by over 0.1 eV in 3 of 11. One ordered boundary or interface at 0 K isn't a real one, which is more disordered and has many routes.", "lab_check": "This sort missed its lab check, of activation energies in metals. Differences between guests in one metal were off by 0.41 eV, or 148% of their measured size. Differences between metals' self-diffusion were off by 0.50 eV, or 54% of their measured size. Most guests' measurements are of the triple product, which includes segregation, and were compared with the route's top over the guest in the perfect crystal. The median of three of our higher-energy boundaries stood for a polycrystal. Each was taken in its easiest direction, though a real polycrystal needs the harder ones too.", "clean_boundary": {"method": "r²SCAN", "crystal": "fcc", "sigma": 7, "disorientation_deg": 38.21, "energy_J_m2": 0.642, "excess_volume_A": 0.44, "work_of_separation_J_m2": 1.57, "roomiest_hole_radius_A": 2.24, "roomiest_hole_radius_in_the_bulk_A": 2.0, "repeat_in_coincidence_cells": 1, "found_by": "A search of 1,942 trials on interatomic potentials, ranked by the learned PET-MAD, varied the grains' slide, the boundary's number of atoms and its repeat, at the crystal's composition. r²SCAN relaxed the lowest candidates, and this is the lowest of those that ended soundly, or the simplest that ties with it."}, "in_the_perfect_crystal": [{"defect": "Si on a site", "searched": {"PET-MAD": {"starts": 5, "forms": 1}, "r²SCAN": {"forms": 1}}, "forms": [{"form": "A", "Si": {"neighbours_A": {"Al": [2.8, 2.8, 2.81, 2.81, 2.81, 2.81, 2.81, 2.81, 2.81, 2.81, 2.81, 2.81]}, "next_atom_beyond_those_A": 3.98, "Voronoi_volume_A3": 15.7, "from_the_nearest_Al_site_A": 0.01}, "over_the_lowest_form_eV": {"r²SCAN": 0.0}}], "lowest_form_over_the_lowest_state_of_Si_here_eV": {"r²SCAN": 0.0, "PBEsol": 0.0, "RPBE": 0.0}}, {"defect": "Si in place of Al, with one Al vacancy", "searched": {"PET-MAD": {"starts": 20, "forms": 6, "paths": 12}, "r²SCAN": {"forms": 5, "paths": 2, "further_tops_looked_at": 1}}, "forms": [{"form": "A", "Si": {"neighbours_A": {"Al": [2.75, 2.75, 2.75, 2.76, 2.81, 2.82, 2.83, 2.83, 2.83, 2.83, 2.83]}, "next_atom_beyond_those_A": 3.94, "Voronoi_volume_A3": 16.6, "from_the_nearest_Al_site_A": 0.04}, "emptiest_Al_site_before_it_was_emptied": {"neighbours_A": {"Al": [2.82, 2.82, 2.82, 2.82, 2.82, 2.82, 2.82, 2.82, 2.82, 2.82, 2.82, 2.82]}, "next_atom_beyond_those_A": 3.99, "Voronoi_volume_A3": 15.9}, "nearest_atom_to_that_site_now_A": 2.75, "Si_to_that_A": 2.79, "over_the_lowest_form_eV": {"r²SCAN": 0.0}}, {"form": "B", "Si": {"neighbours_A": {"Al": [2.79, 2.8, 2.81, 2.81, 2.81, 2.81, 2.81, 2.81, 2.81, 2.82, 2.83, 2.83]}, "next_atom_beyond_those_A": 3.98, "Voronoi_volume_A3": 15.7, "from_the_nearest_Al_site_A": 0.01}, "emptiest_Al_site_before_it_was_emptied": {"neighbours_A": {"Al": [2.82, 2.82, 2.82, 2.82, 2.82, 2.82, 2.82, 2.82, 2.82, 2.82, 2.82, 2.82]}, "next_atom_beyond_those_A": 3.99, "Voronoi_volume_A3": 15.9}, "nearest_atom_to_that_site_now_A": 2.78, "Si_to_that_A": 4.9, "over_the_lowest_form_eV": {"r²SCAN": 0.08}}, {"form": "C", "Si": {"neighbours_A": {"Al": [2.8, 2.8, 2.8, 2.8, 2.8, 2.81, 2.81, 2.81, 2.81, 2.82, 2.82, 2.82]}, "next_atom_beyond_those_A": 3.97, "Voronoi_volume_A3": 15.7, "from_the_nearest_Al_site_A": 0.01}, "emptiest_Al_site_before_it_was_emptied": {"neighbours_A": {"Al": [2.82, 2.82, 2.82, 2.82, 2.82, 2.82, 2.82, 2.82, 2.82, 2.82, 2.82, 2.82]}, "next_atom_beyond_those_A": 3.99, "Voronoi_volume_A3": 15.9}, "nearest_atom_to_that_site_now_A": 2.78, "Si_to_that_A": 4.01, "over_the_lowest_form_eV": {"r²SCAN": 0.09}}], "lowest_form_over_the_lowest_state_of_Si_here_eV": {"r²SCAN": 0.66, "PBEsol": 0.71, "RPBE": 0.59}, "main_hops": [{"hop": 1, "between_forms": ["A", "A"], "atoms_that_move_A": [["Si", 2.75]], "Si_at_the_top": {"neighbours_A": {"Al": [2.52, 2.52, 2.53, 2.53, 3.04, 3.05, 3.06, 3.07]}, "next_atom_beyond_those_A": 3.71, "Voronoi_volume_A3": 19.4}, "top_over_its_two_ends_eV": {"r²SCAN": [0.63, 0.63]}, "top_over_the_lowest_form_eV": {"r²SCAN": 0.63}}, {"hop": 2, "between_forms": ["A", "A"], "atoms_that_move_A": [["Al", 2.69]], "Al_at_the_top": {"neighbours_A": {"Si": [2.52], "Al": [2.58, 2.59, 2.63, 3.01, 3.02, 3.12, 3.12]}, "next_atom_beyond_those_A": 3.61, "Voronoi_volume_A3": 19.9}, "top_over_its_two_ends_eV": {"r²SCAN": [0.69, 0.69]}, "top_over_the_lowest_form_eV": {"r²SCAN": 0.69}}], "lowest_route_in_any_direction": {"hops_in_a_repeat": 4, "repeat_A": 2.83, "highest_hop": 2, "migration_barrier_eV": {"r²SCAN": 0.69, "PBEsol": 0.57, "RPBE": 0.52}}}, {"defect": "Si as an interstitial, or on a site beside an interstitial Al atom", "not_calculated": "The learned potential put this defect's forms, and any routes that it found, over 1 eV above another's."}], "at_the_boundary": [{"defect": "Si on a site", "searched": {"PET-MAD": {"starts": 32, "forms": 16}, "r²SCAN": {"forms": 2}}, "forms": [{"form": "A", "Si": {"height_A": 0.55, "neighbours_A": {"Al": [2.56, 2.6, 2.65, 2.66, 2.66, 2.67, 2.7, 2.79, 3.1, 3.27]}, "next_atom_beyond_those_A": 3.66, "Voronoi_volume_A3": 15.7, "from_the_nearest_Al_site_A": 0.08}, "over_the_lowest_form_eV": {"r²SCAN": 0.0}}], "lowest_form_over_the_lowest_state_of_Si_here_eV": {"r²SCAN": 0.0, "PBEsol": 0.0, "RPBE": 0.0}}, {"defect": "Si in place of Al, with one Al vacancy", "searched": {"PET-MAD": {"starts": 292, "forms": 299, "paths": 837}, "r²SCAN": {"forms": 26, "paths": 23, "further_tops_looked_at": 15}}, "forms": [{"form": "A", "Si": {"height_A": 0.55, "neighbours_A": {"Al": [2.54, 2.59, 2.63, 2.66, 2.66, 2.69, 2.69, 2.76, 3.01, 3.31]}, "next_atom_beyond_those_A": 3.67, "Voronoi_volume_A3": 15.6, "from_the_nearest_Al_site_A": 0.07}, "emptiest_Al_site_before_it_was_emptied": {"height_A": 0.5, "neighbours_A": {"Al": [2.61, 2.67, 2.68, 2.7, 2.72, 2.72, 2.79, 2.8, 2.97, 3.15]}, "next_atom_beyond_those_A": 3.73, "Voronoi_volume_A3": 16.3}, "nearest_atom_to_that_site_now_A": 2.3, "Si_to_that_A": 6.32, "over_the_lowest_form_eV": {"r²SCAN": 0.0}}, {"form": "B", "Si": {"height_A": 1.28, "neighbours_A": {"Al": [2.63, 2.65, 2.66, 2.67, 2.67, 2.76, 2.79, 2.93, 2.95, 3.19]}, "next_atom_beyond_those_A": 3.57, "Voronoi_volume_A3": 16.6, "from_the_nearest_Al_site_A": 0.16}, "emptiest_Al_site_before_it_was_emptied": {"height_A": 0.5, "neighbours_A": {"Al": [2.61, 2.67, 2.68, 2.7, 2.72, 2.72, 2.79, 2.8, 2.97, 3.15]}, "next_atom_beyond_those_A": 3.73, "Voronoi_volume_A3": 16.3}, "nearest_atom_to_that_site_now_A": 2.27, "Si_to_that_A": 4.87, "over_the_lowest_form_eV": {"r²SCAN": 0.15}}, {"form": "C", "Si": {"height_A": 0.54, "neighbours_A": {"Al": [2.57, 2.6, 2.62, 2.67, 2.67, 2.68, 2.69, 2.77, 3.12, 3.2]}, "next_atom_beyond_those_A": 3.68, "Voronoi_volume_A3": 15.7, "from_the_nearest_Al_site_A": 0.05}, "emptiest_Al_site_before_it_was_emptied": {"height_A": 1.19, "neighbours_A": {"Al": [2.68, 2.73, 2.73, 2.76, 2.77, 2.79, 2.88, 2.88, 2.93, 3.09, 3.35]}, "next_atom_beyond_those_A": 3.65, "Voronoi_volume_A3": 17.3}, "nearest_atom_to_that_site_now_A": 2.43, "Si_to_that_A": 4.95, "over_the_lowest_form_eV": {"r²SCAN": 0.18}}, {"form": "D", "Si": {"height_A": 0.83, "neighbours_A": {"Al": [2.65, 2.67, 2.68, 2.69, 2.69, 2.7, 2.71, 2.82]}, "next_atom_beyond_those_A": 3.37, "Voronoi_volume_A3": 18.0, "from_the_nearest_Al_site_A": 0.28}, "emptiest_Al_site_before_it_was_emptied": {"height_A": 1.19, "neighbours_A": {"Al": [2.68, 2.73, 2.73, 2.76, 2.77, 2.79, 2.88, 2.88, 2.93, 3.09, 3.35]}, "next_atom_beyond_those_A": 3.65, "Voronoi_volume_A3": 17.3}, "nearest_atom_to_that_site_now_A": 2.41, "Si_to_that_A": 2.56, "over_the_lowest_form_eV": {"r²SCAN": 0.23}}, {"form": "E", "Si": {"height_A": 1.25, "neighbours_A": {"Al": [2.59, 2.64, 2.66, 2.66, 2.67, 2.68, 2.87, 3.09]}, "next_atom_beyond_those_A": 3.35, "Voronoi_volume_A3": 18.1, "from_the_nearest_Al_site_A": 0.32}, "emptiest_Al_site_before_it_was_emptied": {"height_A": 0.7, "neighbours_A": {"Al": [2.67, 2.73, 2.73, 2.73, 2.76, 2.82, 2.82, 2.84, 2.97, 2.98, 3.22]}, "next_atom_beyond_those_A": 3.88, "Voronoi_volume_A3": 16.9}, "nearest_atom_to_that_site_now_A": 2.46, "Si_to_that_A": 2.6, "over_the_lowest_form_eV": {"r²SCAN": 0.32}}, {"form": "F", "Si": {"height_A": 1.24, "neighbours_A": {"Al": [2.58, 2.6, 2.65, 2.69, 2.77, 2.81, 2.84, 3.08, 3.13]}, "next_atom_beyond_those_A": 3.6, "Voronoi_volume_A3": 18.3, "from_the_nearest_Al_site_A": 0.24}, "emptiest_Al_site_before_it_was_emptied": {"height_A": 0.7, "neighbours_A": {"Al": [2.67, 2.73, 2.73, 2.73, 2.76, 2.82, 2.82, 2.84, 2.97, 2.98, 3.22]}, "next_atom_beyond_those_A": 3.88, "Voronoi_volume_A3": 16.9}, "nearest_atom_to_that_site_now_A": 2.25, "Si_to_that_A": 2.58, "over_the_lowest_form_eV": {"r²SCAN": 0.36}}, {"form": "G", "Si": {"height_A": 0.53, "neighbours_A": {"Al": [2.56, 2.6, 2.64, 2.65, 2.66, 2.68, 2.71, 2.79, 3.06, 3.26]}, "next_atom_beyond_those_A": 3.67, "Voronoi_volume_A3": 15.7, "from_the_nearest_Al_site_A": 0.06}, "emptiest_Al_site_before_it_was_emptied": {"height_A": 2.81, "neighbours_A": {"Al": [2.75, 2.76, 2.79, 2.8, 2.81, 2.82, 2.83, 2.83, 2.83, 2.84, 2.92]}, "next_atom_beyond_those_A": 3.98, "Voronoi_volume_A3": 16.7}, "nearest_atom_to_that_site_now_A": 2.65, "Si_to_that_A": 4.32, "over_the_lowest_form_eV": {"r²SCAN": 0.43}}, {"form": "H", "Si": {"height_A": 1.36, "neighbours_A": {"Al": [2.58, 2.61, 2.65, 2.66, 2.68, 2.72, 2.87, 2.94, 3.15]}, "next_atom_beyond_those_A": 3.6, "Voronoi_volume_A3": 17.7, "from_the_nearest_Al_site_A": 0.19}, "emptiest_Al_site_before_it_was_emptied": {"height_A": 2.81, "neighbours_A": {"Al": [2.75, 2.76, 2.79, 2.8, 2.81, 2.82, 2.83, 2.83, 2.83, 2.84, 2.92]}, "next_atom_beyond_those_A": 3.98, "Voronoi_volume_A3": 16.7}, "nearest_atom_to_that_site_now_A": 2.57, "Si_to_that_A": 2.64, "over_the_lowest_form_eV": {"r²SCAN": 0.44}}, {"form": "I", "Si": {"height_A": 0.34, "neighbours_A": {"Al": [2.58, 2.6, 2.61, 2.65, 2.65, 2.75, 3.02]}, "next_atom_beyond_those_A": 3.38, "Voronoi_volume_A3": 19.0, "from_the_nearest_Al_site_A": 1.13}, "emptiest_Al_site_before_it_was_emptied": {"height_A": 1.19, "neighbours_A": {"Al": [2.68, 2.73, 2.73, 2.76, 2.77, 2.79, 2.88, 2.88, 2.93, 3.09, 3.35]}, "next_atom_beyond_those_A": 3.65, "Voronoi_volume_A3": 17.3}, "nearest_atom_to_that_site_now_A": 1.84, "Si_to_that_A": 1.84, "host_atoms_well_off_their_sites": 1, "over_the_lowest_form_eV": {"r²SCAN": 0.54}}], "lowest_form_over_the_lowest_state_of_Si_here_eV": {"r²SCAN": 0.33, "PBEsol": 0.34, "RPBE": 0.31}, "main_hops": [{"hop": 1, "between_forms": ["D", "E"], "atoms_that_move_A": [["Si", 2.4]], "Si_at_the_top": {"height_A": 0.89, "neighbours_A": {"Al": [2.54, 2.59, 2.59, 2.69, 2.88, 2.9, 3.03]}, "next_atom_beyond_those_A": 3.32, "Voronoi_volume_A3": 19.7}, "top_over_its_two_ends_eV": {"r²SCAN": [0.27, 0.18]}, "top_over_the_lowest_form_eV": {"r²SCAN": 0.5}}, {"hop": 2, "between_forms": ["I", "one that isn't listed"], "atoms_that_move_A": [["Al", 1.87], ["Si", 1.57], ["Al", 1.18]], "Si_at_the_top": {"height_A": 0.77, "neighbours_A": {"Al": [2.62, 2.65, 2.66, 2.73, 2.8, 2.88, 3.16, 3.18, 3.27]}, "next_atom_beyond_those_A": 3.35, "Voronoi_volume_A3": 19.3}, "top_over_the_lowest_form_eV": {"r²SCAN": 0.59}}, {"hop": 3, "between_forms": ["I", "B"], "atoms_that_move_A": [["Si", 1.86], ["Al", 1.67]], "Si_at_the_top": {"height_A": 0.3, "neighbours_A": {"Al": [2.52, 2.56, 2.59, 2.6, 2.85, 2.88, 3.13]}, "next_atom_beyond_those_A": 3.35, "Voronoi_volume_A3": 18.4}, "top_over_its_two_ends_eV": {"r²SCAN": [0.07, 0.46]}, "top_over_the_lowest_form_eV": {"r²SCAN": 0.61}}, {"hop": 4, "between_forms": ["C", "G"], "atoms_that_move_A": [["Al", 2.75]], "Al_at_the_top": {"height_A": 1.54, "neighbours_A": {"Al": [2.61, 2.62, 2.77, 2.82, 2.84, 2.85]}, "next_atom_beyond_those_A": 3.19, "Voronoi_volume_A3": 20.7}, "top_over_its_two_ends_eV": {"r²SCAN": [0.45, 0.19]}, "top_over_the_lowest_form_eV": {"r²SCAN": 0.62}}, {"hop": 5, "between_forms": ["one that isn't listed", "G"], "atoms_that_move_A": [["Al", 2.64]], "Al_at_the_top": {"height_A": 1.68, "neighbours_A": {"Al": [2.63, 2.65, 2.8, 2.8, 2.87], "Si": [2.63]}, "next_atom_beyond_those_A": 3.21, "Voronoi_volume_A3": 20.0}, "top_over_the_lowest_form_eV": {"r²SCAN": 0.64}}, {"hop": 6, "between_forms": ["one that isn't listed", "H"], "atoms_that_move_A": [["Al", 2.57]], "Al_at_the_top": {"height_A": 1.82, "neighbours_A": {"Al": [2.63, 2.64, 2.69, 2.71, 2.84, 2.87]}, "next_atom_beyond_those_A": 3.25, "Voronoi_volume_A3": 19.9}, "top_over_the_lowest_form_eV": {"r²SCAN": 0.64}}, {"hop": 7, "between_forms": ["F", "H"], "atoms_that_move_A": [["Al", 2.46]], "Al_at_the_top": {"height_A": 1.33, "neighbours_A": {"Si": [2.52], "Al": [2.75, 2.75, 2.76, 2.9, 2.96, 3.03]}, "next_atom_beyond_those_A": 3.42, "Voronoi_volume_A3": 20.2}, "top_over_its_two_ends_eV": {"r²SCAN": [0.3, 0.22]}, "top_over_the_lowest_form_eV": {"r²SCAN": 0.66}}], "lowest_route_along_[-111]": {"hops_in_a_repeat": 16, "repeat_A": {"[-111]": 6.92, "[1-45]": 0.0}, "highest_hop": 5, "migration_barrier_eV": {"r²SCAN": 0.64, "PBEsol": 0.58, "RPBE": 0.5}}, "lowest_route_along_[1-45]": {"hops_in_a_repeat": 11, "repeat_A": {"[-111]": 2.31, "[1-45]": 4.31}, "highest_hop": 7, "migration_barrier_eV": {"r²SCAN": 0.66, "PBEsol": 0.58, "RPBE": 0.5}}}, {"defect": "Si as an interstitial, or on a site beside an interstitial Al atom", "searched": {"PET-MAD": {"starts": 231, "forms": 82, "paths": 993}, "r²SCAN": {"forms": 6, "paths": 5, "further_tops_looked_at": 18}}, "forms": [{"form": "A", "Si": {"height_A": 0.71, "neighbours_A": {"Al": [2.42, 2.52, 2.52, 2.62, 2.69, 2.72, 2.75, 2.76, 2.93, 3.13]}, "next_atom_beyond_those_A": 3.54, "Voronoi_volume_A3": 14.6, "from_the_nearest_Al_site_A": 1.8}, "over_the_lowest_form_eV": {"r²SCAN": 0.0}}, {"form": "B", "Si": {"height_A": 0.44, "neighbours_A": {"Al": [2.42, 2.48, 2.52, 2.53, 2.57, 2.66, 2.7, 2.72, 2.81]}, "next_atom_beyond_those_A": 3.37, "Voronoi_volume_A3": 13.9, "from_the_nearest_Al_site_A": 1.98}, "over_the_lowest_form_eV": {"r²SCAN": 0.24}}, {"form": "C", "Si": {"height_A": 0.82, "neighbours_A": {"Al": [2.69, 2.7, 2.71, 2.72, 2.74, 2.77, 2.79, 2.79, 2.94, 3.08]}, "next_atom_beyond_those_A": 3.38, "Voronoi_volume_A3": 16.9, "from_the_nearest_Al_site_A": 0.13}, "Al_atom_farthest_off_a_site": {"height_A": 0.66, "neighbours_A": {"Al": [2.48, 2.59, 2.59, 2.66, 2.73, 2.75, 2.79, 2.87, 2.97], "Si": [2.74]}, "next_atom_beyond_those_A": 3.55, "Voronoi_volume_A3": 15.1, "from_the_nearest_Al_site_A": 1.75}, "Si_to_that_A": 2.74, "host_atoms_well_off_their_sites": 1, "over_the_lowest_form_eV": {"r²SCAN": 0.39}}, {"form": "D", "Si": {"height_A": 0.31, "neighbours_A": {"Al": [2.46, 2.5, 2.58, 2.72, 2.72, 2.74, 2.75, 2.76, 2.91]}, "next_atom_beyond_those_A": 3.56, "Voronoi_volume_A3": 16.7, "from_the_nearest_Al_site_A": 1.91}, "host_atoms_well_off_their_sites": 1, "over_the_lowest_form_eV": {"r²SCAN": 0.79}}], "lowest_form_over_the_lowest_state_of_Si_here_eV": {"r²SCAN": 0.25, "PBEsol": 0.19, "RPBE": 0.17}, "main_hops": [{"hop": 1, "between_forms": ["C", "D"], "atoms_that_move_A": [["Si", 2.03]], "Si_at_the_top": {"height_A": 0.02, "neighbours_A": {"Al": [2.46, 2.5, 2.6, 2.68, 2.76, 2.78, 2.91, 2.97]}, "next_atom_beyond_those_A": 3.22, "Voronoi_volume_A3": 17.2}, "top_over_its_two_ends_eV": {"r²SCAN": [0.52, 0.11]}, "top_over_the_lowest_form_eV": {"r²SCAN": 0.91}}, {"hop": 2, "between_forms": ["D", "B"], "atoms_that_move_A": [["Al", 2.69]], "Al_at_the_top": {"height_A": 0.79, "neighbours_A": {"Al": [2.49, 2.56, 2.63, 2.75, 2.8, 2.93, 3.02], "Si": [2.55]}, "next_atom_beyond_those_A": 3.44, "Voronoi_volume_A3": 17.7}, "top_over_its_two_ends_eV": {"r²SCAN": [0.13, 0.68]}, "top_over_the_lowest_form_eV": {"r²SCAN": 0.92}}], "lowest_route_along_[-111]": {"hops_in_a_repeat": 4, "repeat_A": {"[-111]": 2.31, "[1-45]": 4.32}, "highest_hop": 2, "migration_barrier_eV": {"r²SCAN": 0.92, "PBEsol": 0.88, "RPBE": 0.79}}, "lowest_route_along_[1-45]": {"hops_in_a_repeat": 4, "repeat_A": {"[-111]": 2.31, "[1-45]": 4.32}, "highest_hop": 2, "migration_barrier_eV": {"r²SCAN": 0.92, "PBEsol": 0.88, "RPBE": 0.79}}}], "result": {"in the perfect crystal": {"carried_in_r²SCAN_by": "Si in place of Al, with one Al vacancy", "activation_energy_eV": {"r²SCAN": 1.35, "PBEsol": 1.28, "RPBE": 1.11}}, "along [-111]": {"carried_in_r²SCAN_by": "Si in place of Al, with one Al vacancy", "activation_energy_eV": {"r²SCAN": 0.97, "PBEsol": 0.91, "RPBE": 0.81}}, "along [1-45]": {"carried_in_r²SCAN_by": "Si in place of Al, with one Al vacancy", "activation_energy_eV": {"r²SCAN": 0.99, "PBEsol": 0.91, "RPBE": 0.81}}, "segregation_energy_eV_negative_if_bound": {"r²SCAN": -0.37, "PBEsol": -0.28, "RPBE": -0.28}, "easiest_top_over_the_lowest_state_in_the_perfect_crystal_eV": {"r²SCAN": 0.59, "PBEsol": 0.63, "RPBE": 0.53}, "easiest_direction_less_the_perfect_crystal_eV": {"r²SCAN": -0.38, "PBEsol": -0.36, "RPBE": -0.31}, "agreement": "The methods agree on the sign. In r²SCAN, PBEsol and RPBE the activation energy is lower along the boundary. They span 0.07 eV, or 18% of the largest.", "with_the_segregation_energy_counted": {"about": "That difference plus the segregation energy is the change in the activation energy of the flux of Si, while it's dilute and in equilibrium with the perfect crystal. A strongly bound one soon fills its sites, and then gains less.", "easiest_direction_less_the_perfect_crystal_eV": {"r²SCAN": -0.75, "PBEsol": -0.65, "RPBE": -0.59}, "agreement": "The methods agree on the sign. In r²SCAN, PBEsol and RPBE that flux has a lower activation energy along the boundary. They span 0.16 eV, or 21% of the largest."}, "log10_rates": {"about": "The common logarithm of (kT/h) exp(−E/kT), per second, with that activation energy as E. The prefactor is assumed, and entropies and correlation are left out, so it may be off by a few powers of ten.", "at_100_C": {"easiest direction": {"r²SCAN": -0.2, "PBEsol": 0.6, "RPBE": 2.0, "spread": 2.2}, "perfect crystal": {"r²SCAN": -5.3, "PBEsol": -4.4, "RPBE": -2.1, "spread": 3.2}}, "at_400_C": {"easiest direction": {"r²SCAN": 5.9, "PBEsol": 6.3, "RPBE": 7.1, "spread": 1.2}, "perfect crystal": {"r²SCAN": 3.0, "PBEsol": 3.6, "RPBE": 4.8, "spread": 1.8}}}}, "structures": {"of": "Si in place of Al, with one Al vacancy, at the boundary, relaxed in r²SCAN", "cell_A": [[9.2253, -4.3147, 0.0], [9.2253, 8.6294, 0.0], [0.0, 0.0, 28.6391]], "boundary_at_z_A": 14.32, "symbols": "Al Al Al Al Al Al Al Al Al Al Al Al Al Al Al Al Al Al Al Al Al Al Al Al Al Al Al Al Al Al Al Al Al Al Al Al Al Al Al Al Al Al Al Al Al Al Al Al Al Al Al Al Al Al Al Al Al Al Al Al Al Al Al Al Al Al Al Al Al Al Al Al Al Al Al Al Al Al Al Al Al Al Al Al Al Al Al Al Al Al Al Al Al Al Al Al Al Al Al Al Al Al Al Al Al Al Al Al Al Al Al Al Al Al Al Al Al Al Al Al Al Al Al Al Al Al Al Al Al Al Al Al Al Al Al Al Al Al Al Al Al Al Al Al Al Al Al Al Al Al Al Al Al Al Al Al Al Al Al Al Al Al Al Al Al Al Al Al Al Al Al Al Al Al Al Al Al Al Al Al Al Al Al Al Al Al Al Al Al Al Al Al Al Al Al Al Al Al Al Al Al Al Al Al Al Al Si", "lowest_form_A": [[0.85, 4.32, 0.5], [0.96, 1.6, 0.66], [-1.57, 3.04, 1.02], [3.22, 4.66, 1.96], [1.38, 3.29, 26.8], [1.42, 6.31, 27.45], [3.55, 4.68, 27.94], [7.77, 4.32, 0.5], [7.88, 1.6, 0.66], [5.35, 3.04, 1.02], [10.14, 4.66, 1.96], [8.3, 3.29, 26.8], [8.34, 6.31, 27.45], [10.47, 4.68, 27.94], [5.47, 8.63, 0.5], [5.58, 5.92, 0.66], [3.04, 7.36, 1.02], [7.83, 8.97, 1.96], [6.0, 7.6, 26.8], [6.04, 10.63, 27.45], [8.16, 8.99, 27.94], [12.38, 8.63, 0.5], [12.5, 5.92, 0.66], [9.96, 7.36, 1.02], [14.75, 8.97, 1.96], [12.91, 7.6, 26.8], [12.96, 10.63, 27.45], [15.08, 8.99, 27.94], [0.9, 6.21, 2.44], [0.89, 3.34, 3.0], [-1.38, 4.89, 3.43], [3.22, 6.48, 4.02], [3.22, 3.7, 4.59], [0.92, 5.23, 5.11], [0.92, 2.45, 5.65], [-1.38, 4.0, 6.18], [3.23, 5.54, 6.72], [0.93, 7.08, 7.26], [0.93, 4.3, 7.8], [0.93, 1.53, 8.32], [-1.37, 3.06, 8.87], [3.24, 4.61, 9.4], [0.95, 6.18, 9.94], [0.95, 3.37, 10.5], [-1.38, 4.89, 10.97], [3.28, 6.43, 11.56], [3.26, 3.73, 12.18], [0.97, 5.28, 12.55], [0.94, 2.35, 13.23], [-1.29, 3.92, 13.62], [1.26, 7.0, 14.97], [3.78, 5.57, 15.32], [-0.94, 3.99, 16.25], [1.33, 2.4, 16.68], [1.37, 5.28, 17.28], [3.63, 3.72, 17.73], [-0.96, 2.14, 18.27], [-0.95, 4.91, 18.88], [1.35, 3.38, 19.37], [1.36, 6.18, 19.92], [3.66, 4.62, 20.44], [-0.94, 3.07, 20.99], [1.36, 1.54, 21.53], [1.36, 4.31, 22.06], [1.37, 7.09, 22.6], [3.66, 5.54, 23.14], [-0.93, 4.01, 23.69], [1.37, 2.43, 24.19], [1.35, 5.24, 24.77], [3.7, 3.71, 25.27], [-0.93, 2.15, 25.82], [-0.91, 4.86, 26.56], [7.82, 6.21, 2.44], [7.81, 3.34, 3.0], [5.54, 4.9, 3.44], [10.14, 6.48, 4.02], [10.14, 3.7, 4.6], [7.84, 5.23, 5.1], [7.84, 2.45, 5.65], [5.54, 4.0, 6.18], [10.15, 5.54, 6.72], [7.85, 7.08, 7.25], [7.85, 4.31, 7.79], [7.85, 1.52, 8.32], [5.56, 3.08, 8.87], [10.17, 4.6, 9.41], [7.86, 6.18, 9.91], [7.87, 3.37, 10.48], [5.54, 4.94, 11.02], [10.19, 6.44, 11.54], [10.14, 3.72, 12.26], [7.86, 5.32, 12.48], [7.82, 2.3, 13.15], [8.31, 4.32, 14.83], [8.18, 7.07, 14.92], [10.73, 5.59, 15.29], [5.94, 3.97, 16.26], [8.26, 2.42, 16.75], [8.27, 5.3, 17.29], [10.57, 3.74, 17.7], [5.96, 2.14, 18.31], [5.96, 4.95, 18.84], [8.28, 3.39, 19.38], [8.28, 6.18, 19.93], [10.58, 4.62, 20.44], [5.98, 3.08, 20.98], [8.28, 1.54, 21.53], [8.28, 4.31, 22.07], [8.29, 7.09, 22.6], [10.58, 5.54, 23.14], [5.99, 4.01, 23.69], [8.29, 2.43, 24.2], [8.27, 5.24, 24.77], [10.62, 3.71, 25.26], [5.99, 2.14, 25.82], [6.01, 4.86, 26.56], [5.52, 10.52, 2.44], [5.51, 7.66, 3.0], [3.23, 9.21, 3.43], [7.84, 10.8, 4.02], [7.84, 8.02, 4.59], [5.53, 9.55, 5.11], [5.53, 6.77, 5.66], [3.24, 8.32, 6.18], [7.84, 9.86, 6.72], [5.54, 11.39, 7.27], [5.54, 8.62, 7.82], [5.55, 5.84, 8.34], [3.26, 7.38, 8.87], [7.85, 8.92, 9.41], [5.56, 10.47, 10.01], [5.58, 7.68, 10.55], [3.25, 9.2, 11.0], [7.87, 10.75, 11.57], [7.9, 8.05, 12.22], [5.64, 9.52, 12.74], [5.66, 3.96, 13.62], [3.32, 8.19, 13.62], [5.65, 6.77, 13.48], [5.89, 11.28, 14.94], [8.35, 9.88, 15.28], [3.67, 8.29, 16.23], [5.97, 6.79, 16.55], [6.01, 9.55, 17.11], [8.25, 8.04, 17.68], [3.67, 6.46, 18.27], [3.67, 9.23, 18.86], [5.97, 7.71, 19.33], [5.97, 10.47, 19.86], [8.27, 8.93, 20.44], [3.68, 7.39, 20.99], [5.97, 5.85, 21.52], [5.98, 8.62, 22.05], [5.98, 11.4, 22.59], [8.27, 9.86, 23.14], [3.68, 8.32, 23.68], [5.98, 6.75, 24.19], [5.97, 9.55, 24.77], [8.32, 8.03, 25.26], [3.68, 6.46, 25.82], [3.7, 9.17, 26.57], [12.44, 10.53, 2.44], [12.43, 7.66, 3.0], [10.15, 9.21, 3.43], [14.76, 10.79, 4.02], [14.76, 8.02, 4.6], [12.45, 9.55, 5.1], [12.45, 6.76, 5.65], [10.16, 8.32, 6.18], [14.76, 9.86, 6.72], [12.46, 11.4, 7.24], [12.46, 8.61, 7.79], [12.48, 5.84, 8.34], [10.18, 7.38, 8.87], [14.77, 8.91, 9.41], [12.47, 10.49, 9.9], [12.49, 7.67, 10.49], [10.16, 9.22, 10.99], [14.79, 10.77, 11.52], [14.76, 8.03, 12.24], [12.48, 9.64, 12.49], [12.48, 6.58, 13.18], [10.31, 8.24, 13.63], [12.96, 8.64, 14.83], [12.8, 11.37, 14.93], [15.37, 9.89, 15.3], [10.58, 8.29, 16.26], [12.89, 6.71, 16.72], [12.89, 9.61, 17.29], [15.17, 8.04, 17.7], [10.58, 6.46, 18.3], [10.57, 9.24, 18.87], [12.89, 7.7, 19.38], [12.89, 10.49, 19.93], [15.19, 8.92, 20.45], [10.59, 7.39, 20.99], [12.9, 5.85, 21.52], [12.9, 8.62, 22.07], [12.9, 11.4, 22.6], [15.19, 9.86, 23.14], [10.6, 8.32, 23.69], [12.9, 6.74, 24.19], [12.89, 9.55, 24.77], [15.23, 8.03, 25.26], [10.6, 6.46, 25.82], [10.62, 9.17, 26.57], [1.42, 4.35, 14.87]], "top_of_the_easiest_route_A": [[0.85, 4.32, 0.5], [0.96, 1.6, 0.66], [-1.57, 3.04, 1.02], [3.22, 4.66, 1.96], [1.38, 3.29, 26.8], [1.42, 6.31, 27.45], [3.55, 4.68, 27.94], [7.77, 4.32, 0.5], [7.88, 1.6, 0.66], [5.35, 3.04, 1.02], [10.14, 4.66, 1.96], [8.3, 3.29, 26.8], [8.34, 6.31, 27.45], [10.47, 4.68, 27.94], [5.47, 8.63, 0.5], [5.58, 5.92, 0.66], [3.04, 7.36, 1.02], [7.83, 8.97, 1.96], [6.0, 7.6, 26.8], [6.04, 10.63, 27.45], [8.16, 8.99, 27.94], [12.38, 8.63, 0.5], [12.5, 5.92, 0.66], [9.96, 7.36, 1.02], [14.75, 8.97, 1.96], [12.91, 7.6, 26.8], [12.96, 10.63, 27.45], [15.08, 8.99, 27.94], [0.9, 6.21, 2.44], [0.89, 3.34, 3.0], [-1.38, 4.89, 3.43], [3.22, 6.48, 4.02], [3.22, 3.7, 4.59], [0.91, 5.23, 5.1], [0.92, 2.45, 5.65], [-1.38, 4.01, 6.17], [3.22, 5.54, 6.71], [0.92, 7.07, 7.27], [0.93, 4.31, 7.82], [0.92, 1.54, 8.33], [-1.36, 3.06, 8.86], [3.23, 4.63, 9.44], [0.98, 6.18, 10.05], [0.98, 3.42, 10.56], [-1.35, 4.88, 10.98], [1.95, 5.79, 12.64], [3.36, 3.63, 12.14], [0.97, 2.32, 13.22], [-1.21, 3.92, 13.6], [1.26, 7.04, 15.04], [3.78, 5.56, 15.26], [-0.96, 3.99, 16.24], [1.35, 2.43, 16.68], [1.38, 5.27, 17.24], [3.64, 3.72, 17.73], [-0.95, 2.14, 18.3], [-0.94, 4.91, 18.87], [1.35, 3.38, 19.37], [1.36, 6.16, 19.92], [3.66, 4.61, 20.46], [-0.94, 3.07, 21.0], [1.36, 1.53, 21.53], [1.36, 4.3, 22.08], [1.37, 7.08, 22.61], [3.66, 5.54, 23.15], [-0.93, 4.0, 23.7], [1.37, 2.43, 24.2], [1.36, 5.24, 24.77], [3.7, 3.71, 25.27], [-0.93, 2.15, 25.82], [-0.91, 4.86, 26.57], [7.82, 6.21, 2.43], [7.82, 3.34, 2.99], [5.54, 4.9, 3.42], [10.14, 6.48, 4.01], [10.14, 3.7, 4.59], [7.83, 5.23, 5.09], [7.84, 2.44, 5.64], [5.54, 4.0, 6.16], [10.14, 5.55, 6.7], [7.84, 7.08, 7.23], [7.84, 4.3, 7.77], [7.87, 1.52, 8.33], [5.56, 3.05, 8.83], [10.14, 4.6, 9.39], [7.84, 6.18, 9.88], [7.86, 3.37, 10.47], [5.54, 4.87, 10.93], [10.13, 6.51, 11.49], [10.09, 3.86, 12.22], [7.82, 5.36, 12.49], [7.97, 2.26, 13.11], [5.73, 3.84, 13.62], [8.3, 4.3, 14.82], [8.24, 7.02, 14.99], [10.75, 5.56, 15.32], [5.94, 3.98, 16.27], [8.26, 2.42, 16.76], [8.29, 5.28, 17.31], [10.57, 3.72, 17.75], [5.97, 2.14, 18.31], [5.97, 4.91, 18.89], [8.28, 3.38, 19.4], [8.28, 6.17, 19.94], [10.58, 4.61, 20.47], [5.98, 3.07, 21.0], [8.28, 1.53, 21.54], [8.29, 4.31, 22.08], [8.29, 7.08, 22.62], [10.58, 5.54, 23.15], [5.99, 4.0, 23.7], [8.29, 2.43, 24.2], [8.28, 5.24, 24.77], [10.62, 3.71, 25.27], [5.99, 2.15, 25.82], [6.01, 4.86, 26.56], [5.52, 10.52, 2.43], [5.5, 7.65, 2.99], [3.23, 9.21, 3.43], [7.84, 10.8, 4.02], [7.83, 8.02, 4.58], [5.52, 9.54, 5.09], [5.53, 6.76, 5.63], [3.22, 8.31, 6.18], [7.83, 9.86, 6.71], [5.54, 11.4, 7.23], [5.53, 8.62, 7.78], [5.52, 5.83, 8.3], [3.23, 7.36, 8.87], [7.82, 8.91, 9.4], [5.54, 10.48, 9.89], [5.5, 7.64, 10.48], [3.19, 9.16, 10.96], [7.87, 10.77, 11.54], [7.79, 8.07, 12.28], [5.5, 9.6, 12.46], [5.37, 6.54, 13.05], [3.3, 8.15, 13.58], [6.01, 8.56, 14.77], [5.95, 11.32, 14.94], [8.43, 9.87, 15.34], [3.65, 8.27, 16.25], [5.96, 6.71, 16.72], [5.99, 9.59, 17.27], [8.26, 8.03, 17.73], [3.66, 6.45, 18.31], [3.67, 9.23, 18.88], [5.98, 7.7, 19.38], [5.98, 10.49, 19.92], [8.27, 8.93, 20.46], [3.68, 7.38, 21.0], [5.98, 5.84, 21.54], [5.98, 8.62, 22.08], [5.98, 11.4, 22.61], [8.28, 9.86, 23.15], [3.68, 8.32, 23.7], [5.99, 6.74, 24.2], [5.97, 9.55, 24.78], [8.32, 8.03, 25.27], [3.68, 6.46, 25.82], [3.7, 9.17, 26.57], [12.43, 10.53, 2.43], [12.42, 7.66, 3.0], [10.15, 9.21, 3.43], [14.75, 10.8, 4.01], [14.75, 8.02, 4.59], [12.44, 9.55, 5.09], [12.44, 6.76, 5.64], [10.15, 8.33, 6.16], [14.76, 9.86, 6.71], [12.46, 11.41, 7.25], [12.45, 8.62, 7.77], [12.45, 5.84, 8.3], [10.15, 7.39, 8.84], [14.78, 8.9, 9.39], [12.47, 10.48, 9.88], [12.48, 7.66, 10.46], [10.13, 9.24, 10.97], [14.82, 10.71, 11.51], [14.75, 8.02, 12.24], [12.47, 9.58, 12.46], [12.39, 6.58, 13.15], [10.26, 8.25, 13.62], [12.97, 8.61, 14.82], [12.76, 11.37, 14.91], [15.37, 9.92, 15.3], [10.59, 8.28, 16.26], [12.9, 6.7, 16.72], [12.9, 9.61, 17.28], [15.18, 8.03, 17.71], [10.59, 6.45, 18.31], [10.58, 9.24, 18.87], [12.9, 7.7, 19.38], [12.89, 10.48, 19.93], [15.19, 8.93, 20.46], [10.6, 7.39, 21.0], [12.9, 5.85, 21.53], [12.9, 8.62, 22.07], [12.9, 11.4, 22.61], [15.2, 9.86, 23.15], [10.6, 8.32, 23.7], [12.9, 6.74, 24.2], [12.89, 9.55, 24.78], [15.24, 8.03, 25.27], [10.6, 6.46, 25.82], [10.62, 9.17, 26.57], [1.31, 4.38, 14.76]]}, "run_times": ["search for forms and paths on the learned potential PET-MAD, 21 runs (107 to 209 atoms): 2 to 857 s each on 8 vCPUs (AMD EPYC, Intel Xeon).", "search for forms and paths on the learned potential PET-MAD, 2 runs (207 to 209 atoms): 6,805 to 10,716 s each on 16 vCPUs (AMD EPYC, Intel Xeon).", "force constants on the learned potential PET-MAD, from which DFT's optimiser starts, 24 runs (207 to 209 atoms): 77 to 385 s each on 8 vCPUs (AMD EPYC, Intel Xeon).", "r²SCAN relaxations of forms, paths and saddles in the DFT code, 30 runs (207 to 209 atoms): 9 to 86 s each on one H100.", "r²SCAN single point, with a search for lower electronic states, in the DFT code, 23 runs (207 to 209 atoms): 18 to 31 s each on one H100.", "PBEsol stresses of the perfect crystal, for its lattice, in the DFT code (1 atoms): 4 s on 16 vCPUs (AMD EPYC).", "PBEsol single point, with a search for lower electronic states, in the DFT code, 9 runs (207 to 209 atoms): 15 to 27 s each on one H100.", "RPBE stresses of the perfect crystal, for its lattice, in the DFT code (1 atoms): 4 s on 16 vCPUs (AMD EPYC).", "RPBE single point, with a search for lower electronic states, in the DFT code, 9 runs (207 to 209 atoms): 15 to 24 s each on one H100.", "r²SCAN single point, with a search for lower electronic states, in the DFT code (208 atoms): 19 s on one H200.", "PBEsol single point, with a search for lower electronic states, in the DFT code (208 atoms): 104 s on 16 vCPUs (AMD EPYC).", "RPBE single point, with a search for lower electronic states, in the DFT code (208 atoms): 112 s on 16 vCPUs (AMD EPYC).", "r²SCAN relaxations of forms, paths and saddles in the DFT code, 4 runs (107 to 108 atoms): 48 to 170 s each on 8 vCPUs (AMD EPYC).", "r²SCAN single point, with a search for lower electronic states, in the DFT code, 7 runs (107 to 108 atoms): 76 to 95 s each on 8 vCPUs (AMD EPYC).", "PBEsol single point, with a search for lower electronic states, in the DFT code, 5 runs (107 to 108 atoms): 37 to 47 s each on 8 vCPUs (AMD EPYC).", "RPBE single point, with a search for lower electronic states, in the DFT code, 5 runs (107 to 108 atoms): 39 to 50 s each on 8 vCPUs (AMD EPYC)."]}